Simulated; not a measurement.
{"material": "I4₁/amd HfSiO₄(110) on Pnma GaO₂H(100)", "family": "junctions of semiconductors and insulators", "design": {"substrate": "GaO2H", "film": "HfSiO4", "fit": 1}, "method": "One abrupt interface between two stoichiometric slabs in vacuum, at 0 K, with the film strained to the substrate. Indices are on the axes of each space group's standard setting. Each crystal was relaxed beforehand in r²SCAN+rVV10 in VASP. The learned potential PET-MAD ranked its faces and endings, and with D3 chose the arrangement, and but for magnetic metals and some other magnets set the film's thinning and inner displacements and each slab's far face, which DFT holds as they are. r²SCAN+rVV10 in our DFT code (PAW, 480 eV, dipole correction) relaxed up to 6 Å on each side of the interface, and the same atoms of each slab alone, for up to three pairs of endings. The values are those of the pair with the highest work of separation less the cost of its two cuts, which is the potential's less what the bare slabs gain in DFT. Band edges are those of the unstrained bulk crystals in HSE06, plus any spin–orbit shift from r²SCAN in VASP, lined up by the atoms' potentials in each slab's middle, and followed to the interface along any field there.", "check_against_measurements": {"summary": "The valence offsets were compared with published measurements on 103 pairs, whatever face was measured, and the conduction offsets on 40, many of them derived from measured gaps. They were 0.91 and 0.93 eV off (root mean square). Half of the valence offsets were within 0.38 eV, but 19 missed by over 1 eV, and the worst by 3.9 eV. Sorted afterwards, those with a face that is said to be made neutral by a partly filled plane, or with a warning of a field, did no better than predicting no change, and those with a gap of over 6 eV were about 1.2 eV off. The work and the dipole are unchecked. About a fifth of the library was added after this comparison: most of its magnets, ordered alloys and semimetals, every crystal of over 24 atoms, and those with Pr, Nd or a noble gas.", "properties": {"valence offset": {"bar": "missed, with a mean error in a change of 0.92 eV, against a bar of 0.35 and 1.76 for predicting no change", "least_change_taken_as_resolved": "0.95 eV"}, "conduction offset": {"bar": "missed, with a mean error in a change of 0.70 eV, against a bar of 0.35 and 1.42 for predicting no change", "least_change_taken_as_resolved": "0.95 eV"}}}, "warnings": ["Nothing tests whether the two crystals would react, or whether this interface could be grown. Other faces, endings or oxygen contents can give very different values."], "caution": "Some of these results are doubtful; see the notes after them.", "substrate": {"formula": "GaO2H", "space_group": "Pnma", "lattice_lengths_A": [9.763, 2.968, 4.479], "face": "(100)", "cells_in_the_ending": 1, "outer_planes_before_relaxing": "O, H at 0.3 Å, Ga at 0.8 Å, O at 1.3 Å", "hse06_gap_eV": 5.52, "r2scan_rvv10_gap_without_spin_orbit_coupling_eV": 4.35, "spin_orbit_coupling_included": true, "bare_ionisation_energy_eV": 8.72, "bare_electron_affinity_eV": 3.2}, "film": {"formula": "HfSiO4", "space_group": "I4_1/amd", "lattice_lengths_A": [6.557, 6.557, 5.963], "face": "(110)", "cells_in_the_ending": 1, "outer_planes_before_relaxing": "O₂, HfSi at 0.9 Å, O₂ at 1.7 Å, O₂ at 2.3 Å", "note": "The lattice lengths are the unstrained crystal's, and the bare levels the strained film's.", "hse06_gap_eV": 7.29, "r2scan_rvv10_gap_without_spin_orbit_coupling_eV": 6.06, "spin_orbit_coupling_included": true, "bare_ionisation_energy_eV": 9.46, "bare_electron_affinity_eV": 2.17}, "fit": "1 cell of HfSiO₄(110) on 2 of GaO₂H(100), with [1-11] along [011], in 26.6 Å² and 112 atoms; the film is strained by −0.4% and −3.4% in the plane and +2.6% along its normal", "values": {"valence_offset_eV": 0.36, "conduction_offset_eV": 2.13, "work_of_separation_J_per_m2": 1.34, "shortest_distance_across_A": 1.62, "interface_dipole_eV": 1.1, "alignment": "staggered (type II), with the lower conduction edge in GaO₂H and the higher valence edge in HfSiO₄"}, "standard_errors": {}, "definitions": {"valence_offset_eV": "The film's valence edge less the substrate's.", "conduction_offset_eV": "The film's conduction edge less the substrate's.", "work_of_separation_J_per_m2": "The energy to part the interface into two relaxed slabs, with the film still strained.", "shortest_distance_across_A": "The shortest distance between an atom of the substrate and one of the film.", "interface_dipole_eV": "How far joining raises the film's levels against the substrate's, from where a common vacuum level puts them."}, "search": ["the learned potential PET-MAD, with D3's dispersion, relaxed 32 placings, and has a work of separation of 1.25 J/m² for this one", "GaO₂H ends, before relaxing and in one cell of its face, in O, H at 0.3 Å, Ga at 0.8 Å, O at 1.3 Å", "HfSiO₄ ends, before relaxing and in one cell of its face, in O₂, HfSi at 0.9 Å, O₂ at 1.7 Å, O₂ at 2.3 Å"], "other_endings": [], "bonding": "shortest distance across 1.62 Å (O–H, the film's atom first); contacts within 1.17 times their covalent radii and 0.7 Å of both atoms' shortest: O–Ga 3.8 per nm² at 1.96 Å, Hf–O 7.5 per nm² at 2.10–2.27 Å", "structure": {"cell_A": [[2.968, 4.479, 0.0], [-2.968, 4.479, 0.0], [0.0, 0.0, 51.2]], "symbols": "O H Ga O O Ga H O O H Ga O O Ga H O O H Ga O O Ga H O O H Ga O O Ga H O O H Ga O O Ga H O O H Ga O O Ga H O O H Ga O O Ga H O O H Ga O O Ga H O O O Hf Si O O O O Hf Si O O O O Hf Si O O O O Hf Si O O O O Hf Si O O O O Hf Si O O O O Hf Si O O O O Hf Si O O", "substrate_atoms": 64, "positions_from_the_learned_potential_A": [[-2.23, 5.08, 6.6], [0.74, 1.56, 6.76], [2.23, 4.25, 7.59], [0.74, 3.04, 7.97], [-0.74, 5.33, 9.15], [0.74, 2.0, 9.59], [2.23, 4.06, 10.12], [-0.74, 7.6, 10.45], [0.74, 1.35, 11.55], [-2.23, 4.89, 11.9], [-0.74, 6.96, 12.4], [0.74, 3.61, 12.89], [-0.74, 5.85, 13.99], [-2.23, 4.72, 14.48], [-0.74, 7.13, 14.99], [2.23, 3.59, 15.33], [-2.23, 5.37, 16.43], [0.74, 1.83, 16.78], [2.23, 4.24, 17.28], [0.74, 3.1, 17.77], [-0.74, 5.34, 18.88], [0.74, 2.0, 19.37], [2.23, 4.07, 19.87], [-0.74, 7.61, 20.22], [0.74, 1.35, 21.29], [-2.23, 4.89, 21.6], [-0.75, 6.94, 22.14], [0.74, 3.57, 22.74], [-0.72, 5.72, 23.65], [-2.3, 4.78, 24.11], [-0.88, 7.14, 24.56], [2.06, 3.46, 25.14], [0.74, 5.08, 6.6], [0.74, 6.04, 6.76], [-0.74, 4.25, 7.59], [0.74, 7.52, 7.97], [2.22, 5.33, 9.15], [0.74, 6.48, 9.59], [-0.74, 4.06, 10.12], [-0.74, 3.12, 10.45], [0.74, 5.83, 11.55], [0.74, 4.89, 11.9], [-0.74, 2.48, 12.4], [-2.23, 3.61, 12.89], [-0.74, 1.37, 13.99], [0.74, 4.72, 14.48], [-0.74, 2.65, 14.99], [-0.74, 3.59, 15.33], [0.74, 5.37, 16.43], [0.74, 6.31, 16.78], [-0.74, 4.24, 17.28], [0.74, 7.58, 17.77], [2.23, 5.34, 18.88], [0.74, 6.48, 19.37], [-0.74, 4.07, 19.87], [-0.74, 3.13, 20.22], [0.75, 5.84, 21.3], [0.75, 4.91, 21.68], [-0.74, 2.49, 22.19], [-2.24, 3.56, 22.7], [-0.77, 1.35, 23.69], [0.79, 4.79, 24.36], [-1.2, 4.35, 26.13], [-1.88, 5.04, 25.89], [1.76, 3.84, 44.6], [-1.57, 5.05, 44.6], [0.1, 4.45, 43.55], [-2.87, 4.45, 43.81], [2.08, 5.39, 42.84], [-1.89, 3.52, 42.83], [-0.32, 5.83, 42.11], [0.51, 3.08, 42.1], [-1.39, 2.21, 41.28], [-1.39, 6.69, 41.25], [-0.32, 7.53, 40.38], [0.51, 1.38, 40.38], [-0.97, 3.61, 39.76], [1.16, 5.3, 39.76], [-2.87, 4.45, 38.88], [0.09, 4.45, 38.88], [-0.99, 5.25, 37.99], [1.18, 3.64, 38.0], [-0.3, 1.4, 37.39], [0.49, 7.49, 37.39], [-1.39, 6.69, 36.51], [-1.39, 2.21, 36.51], [-0.34, 3.08, 35.64], [0.53, 5.83, 35.64], [2.01, 3.59, 35.0], [-1.82, 5.32, 34.99], [0.09, 4.45, 34.12], [-2.87, 4.45, 34.12], [1.97, 5.25, 33.24], [-1.79, 3.64, 33.24], [-0.3, 5.88, 32.63], [0.49, 3.02, 32.64], [-1.39, 2.21, 31.75], [-1.39, 6.69, 31.75], [-0.33, 7.54, 30.88], [0.52, 1.36, 30.89], [-0.98, 3.6, 30.22], [1.15, 5.29, 30.27], [-2.86, 4.45, 29.36], [0.09, 4.47, 29.37], [-0.97, 5.31, 28.49], [1.18, 3.65, 28.5], [-0.34, 1.43, 27.96], [0.48, 7.52, 27.78], [-1.41, 6.75, 27.0], [-1.37, 2.16, 26.95], [-0.28, 3.04, 26.13], [0.59, 5.75, 26.07]], "relaxed_positions_A": [[-2.23, 5.08, 6.6], [0.74, 1.56, 6.76], [2.23, 4.25, 7.59], [0.74, 3.04, 7.97], [-0.74, 5.33, 9.15], [0.74, 2.0, 9.59], [2.23, 4.06, 10.12], [-0.74, 7.6, 10.45], [0.74, 1.35, 11.55], [-2.23, 4.89, 11.9], [-0.74, 6.96, 12.4], [0.74, 3.61, 12.89], [-0.74, 5.85, 13.99], [-2.23, 4.72, 14.48], [-0.74, 7.13, 14.99], [2.23, 3.59, 15.33], [-2.23, 5.37, 16.43], [0.74, 1.83, 16.78], [2.23, 4.24, 17.28], [0.74, 3.1, 17.77], [-0.74, 5.34, 18.88], [0.74, 2.0, 19.37], [2.23, 4.07, 19.87], [-0.74, 7.61, 20.22], [0.74, 1.34, 21.28], [-2.23, 4.88, 21.58], [-0.75, 6.92, 22.15], [0.75, 3.56, 22.73], [-0.72, 5.7, 23.64], [-2.31, 4.77, 24.12], [-0.87, 7.14, 24.56], [2.07, 3.47, 25.13], [0.74, 5.08, 6.6], [0.74, 6.04, 6.76], [-0.74, 4.25, 7.59], [0.74, 7.52, 7.97], [2.22, 5.33, 9.15], [0.74, 6.48, 9.59], [-0.74, 4.06, 10.12], [-0.74, 3.12, 10.45], [0.74, 5.83, 11.55], [0.74, 4.89, 11.9], [-0.74, 2.48, 12.4], [-2.23, 3.61, 12.89], [-0.74, 1.37, 13.99], [0.74, 4.72, 14.48], [-0.74, 2.65, 14.99], [-0.74, 3.59, 15.33], [0.74, 5.37, 16.43], [0.74, 6.31, 16.78], [-0.74, 4.24, 17.28], [0.74, 7.58, 17.77], [2.23, 5.34, 18.88], [0.74, 6.48, 19.37], [-0.74, 4.07, 19.87], [-0.74, 3.13, 20.22], [0.75, 5.83, 21.29], [0.75, 4.91, 21.67], [-0.74, 2.49, 22.19], [-2.24, 3.54, 22.71], [-0.77, 1.33, 23.68], [0.79, 4.79, 24.36], [-1.2, 4.38, 26.13], [-1.89, 5.06, 25.89], [1.77, 3.86, 44.6], [-1.57, 5.07, 44.6], [0.1, 4.47, 43.55], [-2.87, 4.47, 43.8], [2.09, 5.41, 42.83], [-1.88, 3.54, 42.82], [-0.31, 5.85, 42.1], [0.52, 3.1, 42.1], [-1.38, 2.23, 41.28], [-1.38, 6.71, 41.25], [-0.31, 7.55, 40.38], [0.52, 1.4, 40.38], [-0.96, 3.63, 39.76], [1.16, 5.31, 39.75], [-2.87, 4.47, 38.88], [0.1, 4.47, 38.88], [-0.99, 5.27, 37.99], [1.19, 3.66, 37.99], [-0.3, 1.42, 37.39], [0.5, 7.51, 37.39], [-1.38, 6.71, 36.51], [-1.38, 2.23, 36.51], [-0.33, 3.1, 35.64], [0.54, 5.85, 35.63], [2.02, 3.61, 34.99], [-1.82, 5.34, 34.99], [0.1, 4.47, 34.12], [-2.87, 4.47, 34.12], [1.98, 5.27, 33.24], [-1.78, 3.66, 33.24], [-0.3, 5.9, 32.63], [0.5, 3.03, 32.64], [-1.38, 2.23, 31.75], [-1.38, 6.71, 31.75], [-0.32, 7.55, 30.87], [0.53, 1.38, 30.88], [-0.97, 3.62, 30.21], [1.16, 5.3, 30.27], [-2.86, 4.47, 29.36], [0.1, 4.48, 29.37], [-0.96, 5.32, 28.49], [1.19, 3.66, 28.5], [-0.33, 1.46, 27.96], [0.49, 7.53, 27.77], [-1.39, 6.76, 27.01], [-1.36, 2.18, 26.95], [-0.27, 3.06, 26.12], [0.6, 5.76, 26.06]], "largest_force_eV_per_A": 0.055}, "notes_on_the_results": {"warnings": ["The joined cell has rearranged, moving an atom of H in GaO₂H by 2.3 Å, and another search could end elsewhere."]}, "run_times": ["structure search with the learned potential PET-MAD and D3 (112 atoms): 469 s on 16 vCPUs (AMD EPYC).", "r²SCAN+rVV10 potentials and edges of a bulk crystal in our DFT code, 2 runs (12 to 16 atoms): 7 s each on 16 vCPUs (AMD EPYC, Intel Xeon).", "HSE06 band edges of a bulk crystal in our DFT code, 2 runs (12 to 16 atoms): 7 to 29 s each on 16 vCPUs (AMD EPYC, Intel Xeon).", "r²SCAN+rVV10 relaxation of a slab in our DFT code, 3 runs (48 to 112 atoms): 37 to 211 s each on 16 vCPUs (AMD EPYC).", "r²SCAN+rVV10 single point of a slab in our DFT code, 3 runs (48 to 112 atoms): 17 to 50 s each on 16 vCPUs (AMD EPYC)."]}